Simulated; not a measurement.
{"series": "Single impacts of Ar at 15 eV on amorphous Si₃N₄, along the normal, aimed at a point 0.1 Å from the middle of the widest gap between the top atoms", "what_changes": "the surface's ending or coverage, and with it the atoms at the aim", "about": "These values are gathered from the members' own records, and the series may have further members that aren't given here. A pair of members is compared in the methods that have both. The methods disagree on it if two put it in opposite orders, each by more than any stated margin, and it's otherwise too close to tell if one is within that margin. Signs are counted likewise. A percentage is null where the mean size is within the margin. Agreement between methods doesn't show that they're right.", "quantities": [{"quantity": "the share of its energy that the projectile takes away, in %", "methods_and_checks": ["Each value is from one trajectory of a neutral atom into a slab at rest, by Born–Oppenheimer dynamics in VASP in the functional that is named. It hasn't been checked against measurements. The periodic cells are small, which can change what leaves and the damage. Such cells were tested against much larger ones with Ar, on a learned potential. Where either cell lost an atom off its top, both lost as many in about 70%. The counts of broken bonds differed by 28% of their mean. Bonds are judged by distance."], "members": [{"member": "a rearranged form of amorphous Si₃N₄ with F and NH", "note": "In r²SCAN: The Ar is reflected, and keeps 1.66 eV (11.1% of its energy). Nothing else leaves within 314 fs. No bond is left broken or new. Its own record lists a doubt.", "r²SCAN": 11.1}, {"member": "a rearranged form of amorphous Si₃N₄ with NH₂ and NH", "note": "In r²SCAN: The Ar is reflected, and keeps 2.92 eV (19.5% of its energy). Nothing else leaves within 406 fs. No bond is left broken or new. Its own record lists a doubt.", "r²SCAN": 19.5, "PBEsol": 14.7, "RPBE": 16.7}]}, {"quantity": "the projectile's greatest depth beneath the top layer of Si atoms, in Å", "methods_and_checks": ["Each value is from one trajectory of a neutral atom into a slab at rest, by Born–Oppenheimer dynamics in VASP in the functional that is named. It hasn't been checked against measurements. That layer's height is the one above which the slab at rest has about one such atom per 30 Å²."], "members": [{"member": "a rearranged form of amorphous Si₃N₄ with F and NH", "note": "Its highest Si, which is bonded to 3 N and 1 F, lies 0.5 Å above that layer, and its highest atom of any kind 2.0 Å. Its own record lists a doubt.", "r²SCAN": 0.56}, {"member": "a rearranged form of amorphous Si₃N₄ with NH₂ and NH", "note": "Its highest Si, which is bonded to 4 N, lies 1.3 Å above that layer, and its highest atom of any kind 3.6 Å. Its own record lists a doubt.", "r²SCAN": -0.13, "PBEsol": 0.0, "RPBE": -0.24}]}, {"quantity": "the greatest kinetic energy of any of the slab's atoms, in eV", "methods_and_checks": ["Each value is from one trajectory of a neutral atom into a slab at rest, by Born–Oppenheimer dynamics in VASP in the functional that is named. It hasn't been checked against measurements."], "members": [{"member": "a rearranged form of amorphous Si₃N₄ with F and NH", "note": "Its own record lists a doubt.", "r²SCAN": 4.29}, {"member": "a rearranged form of amorphous Si₃N₄ with NH₂ and NH", "note": "Its own record lists a doubt.", "r²SCAN": 4.6, "PBEsol": 4.87, "RPBE": 4.62}]}, {"quantity": "the potential energy at the step with the greatest force on the projectile, in eV", "methods_and_checks": ["Single points in VASP on structures from one r²SCAN trajectory for each member, counted from the slab at rest and the projectile far away. All the methods share those structures, and what an impact leaves is partly chance, so their agreement doesn't make a jump between members a trend. No such energy has been checked against a measurement."], "members": [{"member": "a rearranged form of amorphous Si₃N₄ with F and NH", "note": "Its own record lists a doubt.", "r²SCAN": 5.32, "r²SCAN+rVV10": 5.13, "PBEsol": 4.94, "RPBE": 5.75}, {"member": "a rearranged form of amorphous Si₃N₄ with NH₂ and NH", "note": "Its own record lists a doubt.", "r²SCAN": 6.13, "r²SCAN+rVV10": 5.94, "PBEsol": 5.7, "RPBE": 6.66}], "agreement": {"margin": 0.2, "all methods": {"on_each_member's_sign": {"agree": 2, "disagree": 0}, "on_each_pair's_order": {"agree": 1, "disagree": 0}}, "r²SCAN+rVV10 against r²SCAN": {"on_each_member's_sign": {"agree": 2, "disagree": 0}, "on_each_pair's_order": {"agree": 1, "disagree": 0}, "mean_difference": -0.19, "mean_absolute_difference_as_percent_of_the_mean_size": 3.3, "mean_absolute_difference_in_changes_between_members_as_percent_of_their_mean_size": 0.0}, "PBEsol against r²SCAN": {"on_each_member's_sign": {"agree": 2, "disagree": 0}, "on_each_pair's_order": {"agree": 1, "disagree": 0}, "mean_difference": -0.405, "mean_absolute_difference_as_percent_of_the_mean_size": 7.1, "mean_absolute_difference_in_changes_between_members_as_percent_of_their_mean_size": 6.2}, "RPBE against r²SCAN": {"on_each_member's_sign": {"agree": 2, "disagree": 0}, "on_each_pair's_order": {"agree": 1, "disagree": 0}, "mean_difference": 0.48, "mean_absolute_difference_as_percent_of_the_mean_size": 8.4, "mean_absolute_difference_in_changes_between_members_as_percent_of_their_mean_size": 12.3}}}]}